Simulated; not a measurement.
{"series": "Thermal ALD from MoBr4 and SiH3Cl", "what_changes": "the film or its face", "about": "These values are gathered from the members' own records, and the series may have further members that aren't given here. A pair of members is compared in the methods that have both. The methods disagree on it if two put it in opposite orders, each by more than any stated margin, and it's otherwise too close to tell if one is within that margin. Signs are counted likewise. A percentage is null where the mean size is within the margin. Agreement between methods doesn't show that they're right.", "quantities": [{"quantity": "the lowest temperature at which the film grows, limited or not, in K", "methods_and_checks": ["Our own mean-field simulations of thermal ALD on one face of the film, every 25 °C from 50 to 650 °C, with rate constants from plane-wave DFT: rev-vdW-DF2's structures and vibrations, and each functional's single points. The model has only the film's own surface and buries free carbon only where a quantity says so, so it can miss the decomposition that ends a real window. It assumes that by-products never return, so that an uphill cycle can run, that a dose of Si or B limits itself, and that just one layer of a compound film can react in a cycle, and mixes freely. It also assumes that H and a co-reactant's own species don't crowd the precursor's, though in DFT's layers they do. Many windows rest on that, so a note gives rev-vdW-DF2's value with shared crowding where it differs. Each cycle has its own list of steps, whose choice can change a carbon-bearing precursor's growth hundreds of times, and decide whether there is any. A full layer can jam, since a step's products need their whole size in it, which can give a false lack of growth. Growth counts as the film's where it's near its composition, the precursor doesn't go on depositing with its residues, and no one foreign solid stays favoured, with over one atom a nm² of its foreign elements on the face, through all the doses (in unlimited growth, the precursor's) of the last cycle, or of most of the last ones where they swing. One usually is after some dose, so a real film may be impure. Growth doesn't count as self-limited where a longer dose of the precursor, or of a co-reactant with Al or Zn, was found to raise the deposit steeply, to several layers. All four functionals put every checked deposition from a halide, a carbonyl or RuO4 too far uphill, by about half of its enthalpy's mean size, so a lack of growth, or etching, may be false even where they agree. This model missed our pass mark against published processes (70% of each outcome right, and temperatures within 50 K, better than guessing their median and 75% in order). So did an earlier version, whose cases guided its changes. It ran at its own doses, on flat faces, and is fitted to no case, but wasn't built blind to any. Growth counted, self-limited or not, at any temperature that the paper tried, unless one foreign solid stayed favoured. The figures are rev-vdW-DF2's. Its new cases are too few for a pass. Of 6 processes that grew the metal, it grew it in 3, but all of those are just old cases with one more dose. In 6 that grew an oxide or a nitride, it grew no metal, but nothing else either. For 7 precursors, its temperatures of decomposition were a mean 219 K from the published ones (42% of the absolute temperature; +162 K with its sign), or 120 K (23%; +40 K) if their carbon can become graphite, against 85 K for guessing their median. Many of the published ones are only upper bounds, and one is disputed. On the old cases, which are no test of the changes, it grew the metal in 19 of the 24 that did (RPBE in 4, and rev-vdW-DF2 in 2 if every adsorbate crowds every other), and wrongly in 3 of the 11 that didn't. It was off by 78 K (16%; +58 K) in 18 lowest reported temperatures of growth, against 47 K for guessing, and by 267 K (50%; +255 K) in 8 of decomposition, or 126 K (24%; +37 K) with graphite, against 86 K. Temperatures outside 50 to 650 °C count as those ends, and without graphite 9 of the 15 precursors didn't decompose below 650 °C. Most of the processes that grew the metal burn the ligands of Ru, Rh or Ir, and none confirms the model's growth from a chloride, or of a silicide or an aluminide. The model also missed our pass mark on published processes for Co, Cu, Ni, Pt, W and four nitrides, with no silicide or aluminide among them. They were listed beforehand, but the model was then changed after runs on closely related cycles, and a few weren't calculated. In rev-vdW-DF2 it grew the metal in 13 of 15 that did (7 if every adsorbate crowds every other, and 4 in RPBE), though two of those were only a Cu precursor's own decomposition. The count stayed at 13 until more of nitrogen's steps were added, which made it 14, but that came after these results had been seen, so the gain is no test. It grew the metal in just 2 of 12 more that had been set aside as poorer tests. It grew a conducting nitride in 2 of 10 that did, and only from 450 °C. Of 28 that gave an oxide, another nitride or nothing, it wrongly grew the conductor in 11 (4 with that crowding), and nothing in 14. With O₂ or O₃ as the only co-reactant, all 12 processes of Co, Cu, Ni and W really gave oxides, but it gave the metal in 7. It was off by a mean 122 K (23% of the absolute temperature; +89 K with its sign) in 11 lowest reported temperatures of growth, most of all on the nitrides, against 79 K for guessing their median. In 11 temperatures of decomposition, many only bounds and none on Cu or Ni, it was off by 264 K (51%; +264 K), or 135 K (26%; +84 K) with graphite, against 66 K. Those figures count as 650 °C the 2 that didn't grow below that, and the 7 that didn't decompose (1 with graphite)."], "members": [{"member": "Mo₃Si(110)", "note": "None up to 923 K in rev-vdW-DF2, r²SCAN+rVV10, optB88-vdW and RPBE. Any metal from the precursor by itself grows at this compound face's rates, though it would soon cover the face, so such growth may be false. MoBr3 leaves as fast as its vapour pressure in the model allows at 400 °C in r²SCAN+rVV10. That rate is an upper bound, and the pressure can be several powers of ten off, so any etching, onset or end of growth there is unsure. In rev-vdW-DF2 at 225 to 400 °C a dose converts or removes nearly all of the main solid in the one layer within reach, so with a deeper reach it might go on."}, {"member": "Mo₅Si₃(110)", "note": "None up to 923 K in rev-vdW-DF2, r²SCAN+rVV10, optB88-vdW and RPBE. Any metal from the precursor by itself grows at this compound face's rates, though it would soon cover the face, so such growth may be false. MoBr3 leaves as fast as its vapour pressure in the model allows at 375 and 425 to 450 °C in rev-vdW-DF2; 400 to 500 °C in r²SCAN+rVV10; 375 to 475 °C in optB88-vdW. That rate is an upper bound, and the pressure can be several powers of ten off, so any etching, onset or end of growth there is unsure. At 400 °C in rev-vdW-DF2 the cycles don't settle, but swing, and their mean is given. Such swings need the model's uniform layer, and may not be real."}, {"member": "hexagonal MoSi₂(10-11)", "note": "None up to 923 K in RPBE. At 350 °C rev-vdW-DF2 favours solid MoBr2 after MoBr4, by 0.09 eV an atom. The model keeps such atoms on top, for another dose to remove, so a real film may be less pure, or that solid. Any metal from the precursor by itself grows at this compound face's rates, though it would soon cover the face, so such growth may be false. MoBr3 leaves as fast as its vapour pressure in the model allows at 400 °C in r²SCAN+rVV10. That rate is an upper bound, and the pressure can be several powers of ten off, so any etching, onset or end of growth there is unsure. In rev-vdW-DF2 at 250 to 400 °C a dose converts or removes nearly all of the main solid in the one layer within reach, so with a deeper reach it might go on. Near or below the simulated amounts of Br* and Cl*, DFT's layers rebuild the face or react, so their saturation is unsure, and a real face may go on reacting.", "rev-vdW-DF2": 573.0, "optB88-vdW": 573.0}, {"member": "tetragonal MoSi₂(110)", "note": "With shared crowding, none. Any metal from the precursor by itself grows at this compound face's rates, though it would soon cover the face, so such growth may be false. MoBr3 leaves as fast as its vapour pressure in the model allows at 400 and 500 °C in r²SCAN+rVV10. That rate is an upper bound, and the pressure can be several powers of ten off, so any etching, onset or end of growth there is unsure. Growth counts as self-limited at 500 and 550 to 575 °C in rev-vdW-DF2, though it's unlimited at a lower temperature. Only thresholds tell the two apart, so it may still rise in step with the dose.", "rev-vdW-DF2": 748.0, "r²SCAN+rVV10": 773.0, "optB88-vdW": 748.0, "RPBE": 498.0}, {"member": "tetragonal MoSi₂(112)", "note": "None up to 923 K in RPBE. With shared crowding, 723 K. At 400 °C, in most or all of the last cycles, rev-vdW-DF2 favours solid MoBr2 after MoBr4, by 0.07 eV an atom. The model keeps such atoms on top, for another dose to remove, so a real film may be less pure, or that solid. Any metal from the precursor by itself grows at this compound face's rates, though it would soon cover the face, so such growth may be false. MoBr3 leaves as fast as its vapour pressure in the model allows at 400 °C in r²SCAN+rVV10. That rate is an upper bound, and the pressure can be several powers of ten off, so any etching, onset or end of growth there is unsure. At 400 °C in rev-vdW-DF2; 425 °C in optB88-vdW the cycles don't settle, but swing, and their mean is given. Such swings need the model's uniform layer, and may not be real. Up to 400 °C the film is etched as MoBr3 in only some functionals (400 °C in RPBE), so that may be their error. At 400 °C that gas's vapour pressure is about 1e-4 Pa in rev-vdW-DF2, 1e-5 Pa in r²SCAN+rVV10, 1e-4 Pa in optB88-vdW and 1e8 Pa in RPBE. In rev-vdW-DF2 at 350 to 400 °C a dose converts or removes nearly all of the main solid in the one layer within reach, so with a deeper reach it might go on.", "rev-vdW-DF2": 673.0, "r²SCAN+rVV10": 773.0, "optB88-vdW": 698.0}]}, {"quantity": "the lowest temperature at which the precursor by itself goes on depositing its metal, or a carbide, nitride, oxide or phosphide of it, in K", "methods_and_checks": ["Our own mean-field simulations of thermal ALD on one face of the film, every 25 °C from 50 to 650 °C, with rate constants from plane-wave DFT: rev-vdW-DF2's structures and vibrations, and each functional's single points. The model has only the film's own surface and buries free carbon only where a quantity says so, so it can miss the decomposition that ends a real window. It assumes that by-products never return, so that an uphill cycle can run, that a dose of Si or B limits itself, and that just one layer of a compound film can react in a cycle, and mixes freely. It also assumes that H and a co-reactant's own species don't crowd the precursor's, though in DFT's layers they do. Many windows rest on that, so a note gives rev-vdW-DF2's value with shared crowding where it differs. Each cycle has its own list of steps, whose choice can change a carbon-bearing precursor's growth hundreds of times, and decide whether there is any. A full layer can jam, since a step's products need their whole size in it, which can give a false lack of growth. Growth counts as the film's where it's near its composition, the precursor doesn't go on depositing with its residues, and no one foreign solid stays favoured, with over one atom a nm² of its foreign elements on the face, through all the doses (in unlimited growth, the precursor's) of the last cycle, or of most of the last ones where they swing. One usually is after some dose, so a real film may be impure. Growth doesn't count as self-limited where a longer dose of the precursor, or of a co-reactant with Al or Zn, was found to raise the deposit steeply, to several layers. All four functionals put every checked deposition from a halide, a carbonyl or RuO4 too far uphill, by about half of its enthalpy's mean size, so a lack of growth, or etching, may be false even where they agree. This model missed our pass mark against published processes (70% of each outcome right, and temperatures within 50 K, better than guessing their median and 75% in order). So did an earlier version, whose cases guided its changes. It ran at its own doses, on flat faces, and is fitted to no case, but wasn't built blind to any. Growth counted, self-limited or not, at any temperature that the paper tried, unless one foreign solid stayed favoured. The figures are rev-vdW-DF2's. Its new cases are too few for a pass. Of 6 processes that grew the metal, it grew it in 3, but all of those are just old cases with one more dose. In 6 that grew an oxide or a nitride, it grew no metal, but nothing else either. For 7 precursors, its temperatures of decomposition were a mean 219 K from the published ones (42% of the absolute temperature; +162 K with its sign), or 120 K (23%; +40 K) if their carbon can become graphite, against 85 K for guessing their median. Many of the published ones are only upper bounds, and one is disputed. On the old cases, which are no test of the changes, it grew the metal in 19 of the 24 that did (RPBE in 4, and rev-vdW-DF2 in 2 if every adsorbate crowds every other), and wrongly in 3 of the 11 that didn't. It was off by 78 K (16%; +58 K) in 18 lowest reported temperatures of growth, against 47 K for guessing, and by 267 K (50%; +255 K) in 8 of decomposition, or 126 K (24%; +37 K) with graphite, against 86 K. Temperatures outside 50 to 650 °C count as those ends, and without graphite 9 of the 15 precursors didn't decompose below 650 °C. Most of the processes that grew the metal burn the ligands of Ru, Rh or Ir, and none confirms the model's growth from a chloride, or of a silicide or an aluminide. The model also missed our pass mark on published processes for Co, Cu, Ni, Pt, W and four nitrides, with no silicide or aluminide among them. They were listed beforehand, but the model was then changed after runs on closely related cycles, and a few weren't calculated. In rev-vdW-DF2 it grew the metal in 13 of 15 that did (7 if every adsorbate crowds every other, and 4 in RPBE), though two of those were only a Cu precursor's own decomposition. The count stayed at 13 until more of nitrogen's steps were added, which made it 14, but that came after these results had been seen, so the gain is no test. It grew the metal in just 2 of 12 more that had been set aside as poorer tests. It grew a conducting nitride in 2 of 10 that did, and only from 450 °C. Of 28 that gave an oxide, another nitride or nothing, it wrongly grew the conductor in 11 (4 with that crowding), and nothing in 14. With O₂ or O₃ as the only co-reactant, all 12 processes of Co, Cu, Ni and W really gave oxides, but it gave the metal in 7. It was off by a mean 122 K (23% of the absolute temperature; +89 K with its sign) in 11 lowest reported temperatures of growth, most of all on the nitrides, against 79 K for guessing their median. In 11 temperatures of decomposition, many only bounds and none on Cu or Ni, it was off by 264 K (51%; +264 K), or 135 K (26%; +84 K) with graphite, against 66 K. Those figures count as 650 °C the 2 that didn't grow below that, and the 7 that didn't decompose (1 with graphite)."], "members": [{"member": "Mo₃Si(110)", "note": "None up to 923 K in r²SCAN+rVV10 and RPBE. Any metal from the precursor by itself grows at this compound face's rates, though it would soon cover the face, so such growth may be false. MoBr3 leaves as fast as its vapour pressure in the model allows at 400 °C in r²SCAN+rVV10. That rate is an upper bound, and the pressure can be several powers of ten off, so any etching, onset or end of growth there is unsure.", "rev-vdW-DF2": 648.0, "optB88-vdW": 698.0}, {"member": "Mo₅Si₃(110)", "note": "None up to 923 K in RPBE. Any metal from the precursor by itself grows at this compound face's rates, though it would soon cover the face, so such growth may be false. MoBr3 leaves as fast as its vapour pressure in the model allows at 400 °C in r²SCAN+rVV10. That rate is an upper bound, and the pressure can be several powers of ten off, so any etching, onset or end of growth there is unsure.", "rev-vdW-DF2": 823.0, "r²SCAN+rVV10": 873.0, "optB88-vdW": 798.0}, {"member": "hexagonal MoSi₂(10-11)", "note": "None up to 923 K in r²SCAN+rVV10 and RPBE. Any metal from the precursor by itself grows at this compound face's rates, though it would soon cover the face, so such growth may be false. MoBr3 leaves as fast as its vapour pressure in the model allows at 400 °C in r²SCAN+rVV10. That rate is an upper bound, and the pressure can be several powers of ten off, so any etching, onset or end of growth there is unsure. Near or below the simulated amounts of Br*, DFT's layers rebuild the face or react, so their saturation is unsure, and a real face may go on reacting.", "rev-vdW-DF2": 648.0, "optB88-vdW": 698.0}, {"member": "tetragonal MoSi₂(110)", "note": "None up to 923 K in r²SCAN+rVV10. Any metal from the precursor by itself grows at this compound face's rates, though it would soon cover the face, so such growth may be false. MoBr3 leaves as fast as its vapour pressure in the model allows at 400 °C in r²SCAN+rVV10. That rate is an upper bound, and the pressure can be several powers of ten off, so any etching, onset or end of growth there is unsure.", "rev-vdW-DF2": 798.0, "optB88-vdW": 798.0, "RPBE": 648.0}, {"member": "tetragonal MoSi₂(112)", "note": "None up to 923 K in r²SCAN+rVV10. Any metal from the precursor by itself grows at this compound face's rates, though it would soon cover the face, so such growth may be false. MoBr3 leaves as fast as its vapour pressure in the model allows at 400 °C in r²SCAN+rVV10. That rate is an upper bound, and the pressure can be several powers of ten off, so any etching, onset or end of growth there is unsure.", "rev-vdW-DF2": 798.0, "optB88-vdW": 848.0, "RPBE": 923.0}], "agreement": {"margin": 25.0, "all methods but RPBE": {"on_each_member's_sign": {"agree": 5, "disagree": 0}, "on_each_pair's_order": {"agree": 6, "disagree": 0, "too_close_to_tell": 4}}, "all methods": {"on_each_member's_sign": {"agree": 5, "disagree": 0}, "on_each_pair's_order": {"agree": 6, "disagree": 0, "too_close_to_tell": 4}}, "optB88-vdW against rev-vdW-DF2": {"on_each_member's_sign": {"agree": 5, "disagree": 0}, "on_each_pair's_order": {"agree": 6, "disagree": 0, "too_close_to_tell": 4}, "mean_difference": 25.0, "mean_absolute_difference_as_percent_of_the_mean_size": 4.7, "mean_absolute_difference_in_changes_between_members_as_percent_of_their_mean_size": 40.0}, "RPBE against rev-vdW-DF2": {"on_each_member's_sign": {"agree": 2, "disagree": 0}, "on_each_pair's_order": {"agree": 0, "disagree": 0, "too_close_to_tell": 1}, "mean_difference": -12.5, "mean_absolute_difference_as_percent_of_the_mean_size": 17.2, "mean_absolute_difference_in_changes_between_members_as_percent_of_their_mean_size": null}}}, {"quantity": "the width of the film's window of self-limited growth up to 400 °C, in K (25 for each temperature in it)", "methods_and_checks": ["Our own mean-field simulations of thermal ALD on one face of the film, every 25 °C from 50 to 650 °C, with rate constants from plane-wave DFT: rev-vdW-DF2's structures and vibrations, and each functional's single points. The model has only the film's own surface and buries free carbon only where a quantity says so, so it can miss the decomposition that ends a real window. It assumes that by-products never return, so that an uphill cycle can run, that a dose of Si or B limits itself, and that just one layer of a compound film can react in a cycle, and mixes freely. It also assumes that H and a co-reactant's own species don't crowd the precursor's, though in DFT's layers they do. Many windows rest on that, so a note gives rev-vdW-DF2's value with shared crowding where it differs. Each cycle has its own list of steps, whose choice can change a carbon-bearing precursor's growth hundreds of times, and decide whether there is any. A full layer can jam, since a step's products need their whole size in it, which can give a false lack of growth. Growth counts as the film's where it's near its composition, the precursor doesn't go on depositing with its residues, and no one foreign solid stays favoured, with over one atom a nm² of its foreign elements on the face, through all the doses (in unlimited growth, the precursor's) of the last cycle, or of most of the last ones where they swing. One usually is after some dose, so a real film may be impure. Growth doesn't count as self-limited where a longer dose of the precursor, or of a co-reactant with Al or Zn, was found to raise the deposit steeply, to several layers. All four functionals put every checked deposition from a halide, a carbonyl or RuO4 too far uphill, by about half of its enthalpy's mean size, so a lack of growth, or etching, may be false even where they agree. This model missed our pass mark against published processes (70% of each outcome right, and temperatures within 50 K, better than guessing their median and 75% in order). So did an earlier version, whose cases guided its changes. It ran at its own doses, on flat faces, and is fitted to no case, but wasn't built blind to any. Growth counted, self-limited or not, at any temperature that the paper tried, unless one foreign solid stayed favoured. The figures are rev-vdW-DF2's. Its new cases are too few for a pass. Of 6 processes that grew the metal, it grew it in 3, but all of those are just old cases with one more dose. In 6 that grew an oxide or a nitride, it grew no metal, but nothing else either. For 7 precursors, its temperatures of decomposition were a mean 219 K from the published ones (42% of the absolute temperature; +162 K with its sign), or 120 K (23%; +40 K) if their carbon can become graphite, against 85 K for guessing their median. Many of the published ones are only upper bounds, and one is disputed. On the old cases, which are no test of the changes, it grew the metal in 19 of the 24 that did (RPBE in 4, and rev-vdW-DF2 in 2 if every adsorbate crowds every other), and wrongly in 3 of the 11 that didn't. It was off by 78 K (16%; +58 K) in 18 lowest reported temperatures of growth, against 47 K for guessing, and by 267 K (50%; +255 K) in 8 of decomposition, or 126 K (24%; +37 K) with graphite, against 86 K. Temperatures outside 50 to 650 °C count as those ends, and without graphite 9 of the 15 precursors didn't decompose below 650 °C. Most of the processes that grew the metal burn the ligands of Ru, Rh or Ir, and none confirms the model's growth from a chloride, or of a silicide or an aluminide. The model also missed our pass mark on published processes for Co, Cu, Ni, Pt, W and four nitrides, with no silicide or aluminide among them. They were listed beforehand, but the model was then changed after runs on closely related cycles, and a few weren't calculated. In rev-vdW-DF2 it grew the metal in 13 of 15 that did (7 if every adsorbate crowds every other, and 4 in RPBE), though two of those were only a Cu precursor's own decomposition. The count stayed at 13 until more of nitrogen's steps were added, which made it 14, but that came after these results had been seen, so the gain is no test. It grew the metal in just 2 of 12 more that had been set aside as poorer tests. It grew a conducting nitride in 2 of 10 that did, and only from 450 °C. Of 28 that gave an oxide, another nitride or nothing, it wrongly grew the conductor in 11 (4 with that crowding), and nothing in 14. With O₂ or O₃ as the only co-reactant, all 12 processes of Co, Cu, Ni and W really gave oxides, but it gave the metal in 7. It was off by a mean 122 K (23% of the absolute temperature; +89 K with its sign) in 11 lowest reported temperatures of growth, most of all on the nitrides, against 79 K for guessing their median. In 11 temperatures of decomposition, many only bounds and none on Cu or Ni, it was off by 264 K (51%; +264 K), or 135 K (26%; +84 K) with graphite, against 66 K. Those figures count as 650 °C the 2 that didn't grow below that, and the 7 that didn't decompose (1 with graphite)."], "members": [{"member": "Mo₃Si(110)", "note": "Any metal from the precursor by itself grows at this compound face's rates, though it would soon cover the face, so such growth may be false. MoBr3 leaves as fast as its vapour pressure in the model allows at 400 °C in r²SCAN+rVV10. That rate is an upper bound, and the pressure can be several powers of ten off, so any etching, onset or end of growth there is unsure. In rev-vdW-DF2 at 225 to 400 °C a dose converts or removes nearly all of the main solid in the one layer within reach, so with a deeper reach it might go on.", "rev-vdW-DF2": 0.0, "r²SCAN+rVV10": 0.0, "optB88-vdW": 0.0, "RPBE": 0.0}, {"member": "Mo₅Si₃(110)", "note": "Any metal from the precursor by itself grows at this compound face's rates, though it would soon cover the face, so such growth may be false. MoBr3 leaves as fast as its vapour pressure in the model allows at 375 and 425 to 450 °C in rev-vdW-DF2; 400 to 500 °C in r²SCAN+rVV10; 375 to 475 °C in optB88-vdW. That rate is an upper bound, and the pressure can be several powers of ten off, so any etching, onset or end of growth there is unsure. At 400 °C in rev-vdW-DF2 the cycles don't settle, but swing, and their mean is given. Such swings need the model's uniform layer, and may not be real.", "rev-vdW-DF2": 0.0, "r²SCAN+rVV10": 0.0, "optB88-vdW": 0.0, "RPBE": 0.0}, {"member": "hexagonal MoSi₂(10-11)", "note": "At 350 °C rev-vdW-DF2 favours solid MoBr2 after MoBr4, by 0.09 eV an atom. The model keeps such atoms on top, for another dose to remove, so a real film may be less pure, or that solid. Any metal from the precursor by itself grows at this compound face's rates, though it would soon cover the face, so such growth may be false. MoBr3 leaves as fast as its vapour pressure in the model allows at 400 °C in r²SCAN+rVV10. That rate is an upper bound, and the pressure can be several powers of ten off, so any etching, onset or end of growth there is unsure. In rev-vdW-DF2 at 250 to 400 °C a dose converts or removes nearly all of the main solid in the one layer within reach, so with a deeper reach it might go on. Near or below the simulated amounts of Br* and Cl*, DFT's layers rebuild the face or react, so their saturation is unsure, and a real face may go on reacting.", "rev-vdW-DF2": 125.0, "optB88-vdW": 125.0, "RPBE": 0.0}, {"member": "tetragonal MoSi₂(110)", "note": "Any metal from the precursor by itself grows at this compound face's rates, though it would soon cover the face, so such growth may be false. MoBr3 leaves as fast as its vapour pressure in the model allows at 400 and 500 °C in r²SCAN+rVV10. That rate is an upper bound, and the pressure can be several powers of ten off, so any etching, onset or end of growth there is unsure. Growth counts as self-limited at 500 and 550 to 575 °C in rev-vdW-DF2, though it's unlimited at a lower temperature. Only thresholds tell the two apart, so it may still rise in step with the dose.", "rev-vdW-DF2": 0.0, "r²SCAN+rVV10": 0.0, "optB88-vdW": 0.0}, {"member": "tetragonal MoSi₂(112)", "note": "With shared crowding, 0 K. At 400 °C, in most or all of the last cycles, rev-vdW-DF2 favours solid MoBr2 after MoBr4, by 0.07 eV an atom. The model keeps such atoms on top, for another dose to remove, so a real film may be less pure, or that solid. Any metal from the precursor by itself grows at this compound face's rates, though it would soon cover the face, so such growth may be false. MoBr3 leaves as fast as its vapour pressure in the model allows at 400 °C in r²SCAN+rVV10. That rate is an upper bound, and the pressure can be several powers of ten off, so any etching, onset or end of growth there is unsure. At 400 °C in rev-vdW-DF2; 425 °C in optB88-vdW the cycles don't settle, but swing, and their mean is given. Such swings need the model's uniform layer, and may not be real. Up to 400 °C the film is etched as MoBr3 in only some functionals (400 °C in RPBE), so that may be their error. At 400 °C that gas's vapour pressure is about 1e-4 Pa in rev-vdW-DF2, 1e-5 Pa in r²SCAN+rVV10, 1e-4 Pa in optB88-vdW and 1e8 Pa in RPBE. In rev-vdW-DF2 at 350 to 400 °C a dose converts or removes nearly all of the main solid in the one layer within reach, so with a deeper reach it might go on.", "rev-vdW-DF2": 25.0, "r²SCAN+rVV10": 0.0, "optB88-vdW": 0.0, "RPBE": 0.0}]}]}